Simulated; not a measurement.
{"property": "how strain changes a point defect's energies", "host": "monoclinic HfO2", "formula": "HfO2", "defect": "Ti on a site of Hf", "symbol": "Ti_Hf", "method": "Plane-wave PAW DFT, in a supercell of 144 sites with one k-point away from Γ, Gaussian smearing of 0.01 eV and no symmetry, at 0 K and without vibrations, dispersion or spin–orbit coupling. Each charge starts from its own lowest site, structure and spin, which a search of many sites, rebonded shapes and random moves had found in r²SCAN and HSE06, without strain and with an older build. HSE06 relaxed the atoms to 0.005 eV/Å without strain, and to 0.01 at each strain of the series. DD-r²SCAN, r²SCAN and HSEsol each moved the atoms again, without strain. Each method has its own lattice and elastic constants, and its cutoff's middle is 510 eV in HSE06, 570 eV in DD-r²SCAN, 570 eV in r²SCAN and 570 eV in HSEsol. DD-r²SCAN is a dielectric-dependent global hybrid on r²SCAN, whose 22.0% of exact exchange is the inverse of r²SCAN's optical permittivity. Each relaxed cell was searched for lower electronic states, with an open shell's net spin held. A strained one starts from the unstrained structure and magnetic order, so another form may come lower under strain. Dipoles come from the stress less the perfect supercell's, averaged over the defect's own symmetry. Charged formation energies have Kumagai and Oba's correction, with r²SCAN's static permittivity and its slope in the strain. Their dipoles take the band edge's own slope, in place of the program's estimated offset.", "known_error": "Against measurements, and as a share of their mean size, HSE06 missed the volumes of 12 dopants in Si, Ge, GaAs and diamond by 20% on average, the pressure shifts of 16 levels in Si, Ge, GaAs and InP by 19%, and the traceless dipoles of 6 defects in Si and diamond by 26%, with every clear sign right. Most of those levels' shifts are largely the band's own. No other host was checked, and so no oxide or nitride.", "definitions": "Strain and stress are positive in tension. The conventional cell's a lies along x and its b in the plane of x and y, and tensors are listed as xx, yy, zz, yz, xz and xy. The elastic dipole is minus the formation energy's slope in the strain, with the atoms' chemical potentials fixed. The relaxation volume is that energy's slope in the pressure, where 1 Å³ is 6.24 meV/GPa. It's the crystal's change of volume at a fixed number of sites. An atom's listed neighbours are only its nearest, and may leave out bonds that are over about a tenth longer. A charged defect's values depend on where its electrons go, and have the Fermi level tied to the valence band's top unless they name the conduction band. Where a strain splits either edge, dipoles and slopes take its mean, while the series takes the highest valence state and the lowest conduction one. Under biaxial strain the crystal is a film on the named plane with a free face, and under uniaxial stress a bar along the named direction with free sides, both by linear elasticity. The values hold only for the printed form and its copies under the host's symmetry. Any form on an unlike site or along an unlike bond wasn't strained, though it can lie close in energy and have slopes of the other sign.", "notes": ["By the search it can also take the charge -2, at which it wasn't strained.", "All the methods share a supercell and k-point that needn't have the host's symmetry. Where an unpaired electron has nearly equal orbitals to choose from, that can pick one or turn the dipole.", "r²SCAN has no value for the charge +1, since a carrier spread over the supercell."], "host_crystal": {"space_group": "P2_1/c", "a_b_c_Å": {"HSE06": [5.127, 5.174, 5.302], "DD-r²SCAN": [5.102, 5.164, 5.274], "r²SCAN": [5.113, 5.182, 5.295], "HSEsol": [5.083, 5.153, 5.247]}, "β_in_HSE06_degrees": 99.6, "volume_per_atom_Å3": {"HSE06": 11.56, "DD-r²SCAN": 11.42, "r²SCAN": 11.53, "HSEsol": 11.3}, "bulk_modulus_GPa": {"HSE06": 209, "DD-r²SCAN": 202, "r²SCAN": 195, "HSEsol": 197}, "elastic_constants_in_HSE06_GPa": {"C11": 358, "C12": 180, "C13": 107, "C15": 45, "C22": 421, "C23": 174, "C25": -9, "C33": 305, "C35": 2, "C44": 97, "C46": -11, "C55": 101, "C66": 141}, "band_gap_eV": {"HSE06": 5.72, "DD-r²SCAN": 6.59, "r²SCAN": 4.59, "HSEsol": 5.64}, "gap_under_pressure_meV_per_GPa": {"HSE06": 0.4, "DD-r²SCAN": 7.8, "r²SCAN": 5.4, "HSEsol": 11.3}, "dipole_to_add_per_unit_charge_for_the_conduction_band_in_HSE06_eV": [0.9, 1.7, -2.1, 0.0, -2.7, 0.0]}, "states": [{"charge": 1, "net_spin_μB": 1, "structure_in_HSE06": {"point_group_within_0.04_Å": "1", "in_words": "One Ti has 7 O at 1.87 to 2.24 Å, and lies 0.16 Å from a site of Hf, which in the perfect crystal has 7 neighbours at a mean 2.15 Å. The largest moments, in μB, are 0.77 on O.", "nearest_atoms_Å": ["Ti 0.00 0.00 0.00", "O -1.26 1.21 0.67", "O 1.43 0.98 -0.93", "O 0.54 -1.48 1.34", "O -1.68 -1.18 -0.25", "O -0.82 0.54 -1.82", "O 1.03 0.95 1.59", "O 0.96 -1.62 -1.21"]}, "Bader_charges_and_volumes_in_HSE06": "Ti +2.42 e and 7.0 Å³; the perfect host's Hf +2.77 e and 9.8 Å³; the perfect host's O -1.39 e and 12.5 Å³", "elastic_dipole_eV": {"HSE06": [-7.8, -7.3, -5.4, -0.4, 0.3, 3.3], "DD-r²SCAN": [-8.4, -7.6, -6.2, -0.6, 0.4, 3.7], "HSEsol": [-8.9, -8.3, -7.2, -0.6, 0.4, 3.1]}, "relaxation_volume_Å3": {"HSE06": -5.1, "DD-r²SCAN": -5.8, "HSEsol": -6.6}, "relaxation_volume_with_the_Fermi_level_at_the_conduction_band_Å3": {"HSE06": -5.1, "DD-r²SCAN": -4.5, "HSEsol": -4.8}, "slopes_of_the_formation_energy": {"meV_per_%_of_biaxial_strain": {"(0 0 1)": {"HSE06": 102, "DD-r²SCAN": 102, "HSEsol": 105}}, "meV_per_%_of_strain_under_uniaxial_stress": {"[1 0 0]": {"HSE06": 45, "DD-r²SCAN": 51, "HSEsol": 52}}}}, {"charge": 0, "net_spin_μB": 0, "structure_in_HSE06": {"point_group_within_0.1_Å": "1", "in_words": "One Ti has 5 O at 1.86 to 2.12 Å and 2 O at 2.32 to 2.33 Å, and lies on a site of Hf, which in the perfect crystal has 7 neighbours at a mean 2.15 Å.", "nearest_atoms_Å": ["Ti 0.00 0.00 0.00", "O -1.04 1.36 0.71", "O -1.53 -1.10 -0.25", "O -0.63 0.60 -1.79", "O 0.72 -1.44 1.37", "O 1.61 1.03 -0.91", "O 1.24 1.02 1.67", "O 1.19 -1.60 -1.20"]}, "Bader_charges_and_volumes_in_HSE06": "Ti +2.43 e and 7.2 Å³", "elastic_dipole_eV": {"HSE06": [-7.5, -8.7, -5.5, 1.1, -0.4, 1.3], "DD-r²SCAN": [-7.6, -9.3, -5.4, 0.9, -0.5, 1.4], "r²SCAN": [-6.9, -8.3, -5.0, 0.9, -0.6, 1.2], "HSEsol": [-7.7, -9.3, -5.6, 0.8, -0.8, 1.2]}, "relaxation_volume_Å3": {"HSE06": -5.1, "DD-r²SCAN": -5.1, "r²SCAN": -4.8, "HSEsol": -5.2}, "slopes_of_the_formation_energy": {"meV_per_%_of_biaxial_strain": {"(0 0 1)": {"HSE06": 109, "DD-r²SCAN": 116, "r²SCAN": 103, "HSEsol": 115}}, "meV_per_%_of_strain_under_uniaxial_stress": {"[1 0 0]": {"HSE06": 32, "DD-r²SCAN": 32, "r²SCAN": 29, "HSEsol": 32}}}}, {"charge": -1, "net_spin_μB": 1, "structure_in_HSE06": {"point_group_within_0.04_Å": "1", "in_words": "One Ti has 7 O at 2.02 to 2.32 Å, and lies on a site of Hf, which in the perfect crystal has 7 neighbours at a mean 2.15 Å. The largest moments, in μB, are 0.88 on Ti.", "nearest_atoms_Å": ["Ti 0.00 0.00 0.00", "O -1.15 1.46 0.78", "O -1.69 -1.12 -0.25", "O -0.69 0.64 -1.82", "O 0.67 -1.48 1.47", "O 1.62 1.11 -0.96", "O 1.13 -1.58 -1.17", "O 1.18 1.05 1.70"]}, "Bader_charges_and_volumes_in_HSE06": "Ti +2.10 e and 8.4 Å³", "elastic_dipole_eV": {"HSE06": [0.2, -4.6, -3.4, 0.3, -1.2, 0.8], "DD-r²SCAN": [1.0, -5.0, -2.0, 0.3, -1.6, 0.7], "r²SCAN": [0.6, -4.9, -2.5, 0.3, -1.6, 0.7], "HSEsol": [1.0, -5.3, -1.4, 0.2, -1.8, 0.7]}, "relaxation_volume_Å3": {"HSE06": -1.5, "DD-r²SCAN": -0.4, "r²SCAN": -0.8, "HSEsol": -0.1}, "relaxation_volume_with_the_Fermi_level_at_the_conduction_band_Å3": {"HSE06": -1.5, "DD-r²SCAN": -1.7, "r²SCAN": -1.7, "HSEsol": -1.9}, "slopes_of_the_formation_energy": {"meV_per_%_of_biaxial_strain": {"(0 0 1)": {"HSE06": 8, "DD-r²SCAN": 15, "r²SCAN": 15, "HSEsol": 25}}, "meV_per_%_of_strain_under_uniaxial_stress": {"[1 0 0]": {"HSE06": -30, "DD-r²SCAN": -40, "r²SCAN": -36, "HSEsol": -41}}}}], "levels": [{"transition": "(+1/0)", "above_the_valence_band_eV": {"HSE06": 0.32, "DD-r²SCAN": 0.81, "HSEsol": 0.27}, "growth_of_its_distance_from_the_valence_band_meV_per_GPa": {"HSE06": 0, "DD-r²SCAN": 4, "HSEsol": 8}, "growth_of_its_distance_from_the_conduction_band_meV_per_GPa": {"HSE06": 0, "DD-r²SCAN": 4, "HSEsol": 3}}, {"transition": "(0/-1)", "above_the_valence_band_eV": {"HSE06": 3.72, "DD-r²SCAN": 4.09, "r²SCAN": 3.31, "HSEsol": 3.88}, "growth_of_its_distance_from_the_valence_band_meV_per_GPa": {"HSE06": 23, "DD-r²SCAN": 29, "r²SCAN": 25, "HSEsol": 32}, "growth_of_its_distance_from_the_conduction_band_meV_per_GPa": {"HSE06": -22, "DD-r²SCAN": -21, "r²SCAN": -20, "HSEsol": -21}}], "agreement_of_the_methods": "Each of the defect's volumes and slopes has 3 to 4 methods. Of the 14 that aren't close to zero, they agree on every sign, and their range is a median 17% of the largest size. They agree on the order of the charges' volumes.", "series_in_HSE06": {"hydrostatic_pressure": {"volume_change_%": [-1.5, 0.0, 1.5], "pressure_GPa": [3.05, 0.0, -3.16], "band_gap_eV": [5.732, 5.718, 5.723], "charge_+1": {"change_in_formation_energy_meV": [-109, 0, 88], "the_same_at_the_conduction_band_meV": [-95, 0, 93], "mean_distance_from_Ti_to_its_5_nearest_O_Å": [2.003, 2.007, 2.01]}, "charge_0": {"change_in_formation_energy_meV": [-100, 0, 96], "mean_distance_from_Ti_to_its_3_nearest_O_Å": [1.924, 1.92, 1.918]}, "charge_-1": {"change_in_formation_energy_meV": [-18, 0, 35], "mean_distance_from_Ti_to_its_5_nearest_O_Å": [2.09, 2.097, 2.104]}, "(+1/0)_above_the_valence_band_eV": [0.331, 0.321, 0.329], "(0/-1)_above_the_valence_band_eV": [3.804, 3.723, 3.662]}, "biaxial_strain_on_(0 0 1)": {"strain_%": [-2.0, -1.0, 0.0, 1.0, 2.0], "stress_GPa": [-8.91, -4.41, 0.0, 4.24, 8.28], "volume_change_per_unit_strain": 1.08, "band_gap_eV": [5.882, 5.782, 5.718, 5.67, 5.63], "rise_of_the_valence_top_beyond_its_mean_slope_meV": [-37, -8, 0, -7, -28], "charge_+1": {"change_in_formation_energy_meV": [-257, -115, 0, 88, 150], "the_same_at_the_conduction_band_meV": [-93, -51, 0, 40, 62], "mean_distance_from_Ti_to_its_5_nearest_O_Å": [1.989, 1.998, 2.007, 2.014, 2.02]}, "charge_0": {"change_in_formation_energy_meV": [-250, -118, 0, 101, 182], "mean_distance_from_Ti_to_its_3_nearest_O_Å": [1.917, 1.92, 1.92, 1.918, 1.914]}, "charge_-1": {"change_in_formation_energy_meV": [-10, -8, 0, 8, 14], "mean_distance_from_Ti_to_its_5_nearest_O_Å": [2.069, 2.084, 2.097, 2.109, 2.121]}, "(+1/0)_above_the_valence_band_eV": [0.328, 0.319, 0.321, 0.334, 0.354], "(0/-1)_above_the_valence_band_eV": [3.962, 3.833, 3.723, 3.63, 3.555]}, "uniaxial_stress_along_[1 0 0]": {"strain_%": [-1.0, 0.0, 1.0], "stress_GPa": [-2.48, 0.0, 2.59], "volume_change_per_unit_strain": 0.49, "band_gap_eV": [5.737, 5.718, 5.7], "charge_+1": {"change_in_formation_energy_meV": [-46, 0, 42], "the_same_at_the_conduction_band_meV": [-27, 0, 23], "mean_distance_from_Ti_to_its_5_nearest_O_Å": [2.005, 2.007, 2.009]}, "charge_0": {"change_in_formation_energy_meV": [-32, 0, 33], "mean_distance_from_Ti_to_its_3_nearest_O_Å": [1.923, 1.92, 1.917]}, "charge_-1": {"change_in_formation_energy_meV": [27, 0, -30], "mean_distance_from_Ti_to_its_5_nearest_O_Å": [2.092, 2.097, 2.101]}, "(+1/0)_above_the_valence_band_eV": [0.335, 0.321, 0.313], "(0/-1)_above_the_valence_band_eV": [3.781, 3.723, 3.66]}}, "run_times": ["HSE06 relaxation and search for lower states of the perfect supercell, in the DFT code (144 atoms): 42 s on one H200.", "HSE06 relaxation and search for lower states, in the DFT code, 3 runs (144 atoms): 38 to 62 s each on one H200.", "HSE06 relaxations and searches for lower states under strain of the perfect supercell, in the DFT code, 2 runs (144 atoms): 76 to 92 s each on one H200.", "HSE06 relaxations and searches for lower states under strain of the perfect supercell, in the DFT code (144 atoms): 138 s on one H100.", "HSE06 relaxations and searches for lower states under strain, in the DFT code, 3 runs (144 atoms): 269 to 435 s each on one H200.", "DD-r²SCAN relaxation and search for lower states of the perfect supercell, in the DFT code (144 atoms): 56 s on one H200.", "DD-r²SCAN relaxation and search for lower states, in the DFT code, 3 runs (144 atoms): 64 to 79 s each on one H200.", "r²SCAN relaxation and search for lower states of the perfect supercell, in the DFT code (144 atoms): 178 s on 16 vCPUs (AMD EPYC).", "r²SCAN relaxation and search for lower states, in the DFT code, 3 runs (144 atoms): 185 to 573 s each on 16 vCPUs (AMD EPYC).", "HSEsol relaxation and search for lower states of the perfect supercell, in the DFT code (144 atoms): 58 s on one H100.", "HSEsol relaxation and search for lower states, in the DFT code, 2 runs (144 atoms): 60 to 70 s each on one H100.", "HSEsol relaxation and search for lower states, in the DFT code (144 atoms): 86 s on one H200."]}